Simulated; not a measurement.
{"formula": "Y6MgSi2Se14", "space_group": "P3", "property": "Bader charges", "method": {"name": "r²SCAN, with Bader's analysis of the density", "program": "our DFT code", "known_error": "In our tests on over 100 crystals, our DFT code's and VASP's mean charges of an element differed by 0.01 e in the median, and by about 0.3 e at most, in perchlorates, where our DFT code's match a calculation with all the electrons."}, "notes": ["Sites are numbered by element in the order of the structure's list, and are given only where an element's atoms differ by 0.05 e or more.", "A Bader charge is not an oxidation state: in a salt it's usually smaller, and in an alloy it also counts how the atoms share the space.", "Our own script averages the atoms' charges, and gives any maximum of the density on a bond between two like atoms of a non-metal or metalloid to those atoms.", "The remaining notes are on the crystal's structure and ground state.", "The gap in r²SCAN is typically 20 to 30% too narrow, by our tests."], "values": {"mean_charges_e": {"Y": 1.98, "Mg": 1.67, "Si": 2.25, "Se": -1.29}, "charges_of_unlike_sites_e": {"Se1": -1.27, "Se2": -1.27, "Se3": -1.36, "Se4": -1.23, "Se5": -1.36, "Se6": -1.23}, "mean_basin_volumes_Å3": {"Y": 15.5, "Mg": 5.7, "Si": 7.8, "Se": 31.3}}, "structure": {"cell": {"a": 10.277, "c": 6.047}, "sites": [["Y", "3d", 0.137, 0.3578, 0], ["Y", "3d", 0.3602, 0.2229, 0.5044], ["Mg", "1a", 0, 0, 0.2978], ["Si", "1b", "1/3", "2/3", 0.4116], ["Si", "1c", "2/3", "1/3", 0.919], ["Se", "1b", "1/3", "2/3", 0.7848], ["Se", "1c", "2/3", "1/3", 0.2916], ["Se", "3d", 0.0981, 0.2533, 0.543], ["Se", "3d", 0.1005, 0.5779, 0.2598], ["Se", "3d", 0.2521, 0.1523, 0.0576], ["Se", "3d", 0.5221, 0.1007, 0.7666]], "relaxed_in": "r²SCAN", "starting_structure": "a guess, made by putting other elements into another crystal's structure, and relaxing or resizing it with learned potentials"}, "ground_state": {"method": "r²SCAN", "program": "our DFT code", "energy_above_hull_meV_per_atom": 20, "magnetic_order": "none"}, "run_times": {"this_property": ["Our DFT code, r²SCAN single point with Bader charges (23 atoms, 72 k-points): 27 s on 16 vCPUs (AMD EPYC)."]}}